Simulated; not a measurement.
{"property": "how strain changes a point defect's energies", "host": "monoclinic HfO2", "formula": "HfO2", "defect": "Mg on a site of Hf paired with Ti on a site of Hf", "symbol": "Mg_Hf–Ti_Hf", "method": "Plane-wave PAW DFT, in a supercell of 144 sites with one k-point away from Γ, Gaussian smearing of 0.01 eV and no symmetry, at 0 K and without vibrations, dispersion or spin–orbit coupling. Each charge starts from its own lowest site, structure and spin, which a search of many sites, rebonded shapes and random moves had found in r²SCAN and HSE06, without strain and with an older build. HSE06 relaxed the atoms to 0.005 eV/Å without strain, and to 0.01 at each strain of the series. DD-r²SCAN and r²SCAN each moved the atoms again, without strain. Each method has its own lattice and elastic constants, and its cutoff's middle is 510 eV in HSE06, 570 eV in DD-r²SCAN and 570 eV in r²SCAN. DD-r²SCAN is a dielectric-dependent global hybrid on r²SCAN, whose 22.0% of exact exchange is the inverse of r²SCAN's optical permittivity. Each relaxed cell was searched for lower electronic states, with an open shell's net spin held. A strained one starts from the unstrained structure and magnetic order, so another form may come lower under strain. Dipoles come from the stress less the perfect supercell's, averaged over the defect's own symmetry. Charged formation energies have Kumagai and Oba's correction, with r²SCAN's static permittivity and its slope in the strain. Their dipoles take the band edge's own slope, in place of the program's estimated offset.", "known_error": "Against measurements, and as a share of their mean size, HSE06 missed the volumes of 12 dopants in Si, Ge, GaAs and diamond by 20% on average, the pressure shifts of 16 levels in Si, Ge, GaAs and InP by 19%, and the traceless dipoles of 6 defects in Si and diamond by 26%, with every clear sign right. Most of those levels' shifts are largely the band's own. No other host was checked, and so no oxide or nitride.", "definitions": "Strain and stress are positive in tension. The conventional cell's a lies along x and its b in the plane of x and y, and tensors are listed as xx, yy, zz, yz, xz and xy. The elastic dipole is minus the formation energy's slope in the strain, with the atoms' chemical potentials fixed. The relaxation volume is that energy's slope in the pressure, where 1 Å³ is 6.24 meV/GPa. It's the crystal's change of volume at a fixed number of sites. An atom's listed neighbours are only its nearest, and may leave out bonds that are over about a tenth longer. A charged defect's values depend on where its electrons go, and have the Fermi level tied to the valence band's top unless they name the conduction band. Where a strain splits either edge, dipoles and slopes take its mean, while the series takes the highest valence state and the lowest conduction one. Under biaxial strain the crystal is a film on the named plane with a free face, and under uniaxial stress a bar along the named direction with free sides, both by linear elasticity. The values hold only for the printed form and its copies under the host's symmetry. Any form on an unlike site or along an unlike bond wasn't strained, though it can lie close in energy and have slopes of the other sign.", "notes": ["At the charge -3: In the search this pair lay above its separated parts at every Fermi level, so it isn't bound, and would last only while they can't move.", "By the search it can also take the charge -4, at which it wasn't strained.", "All the methods share a supercell and k-point that needn't have the host's symmetry. Where an unpaired electron has nearly equal orbitals to choose from, that can pick one or turn the dipole."], "host_crystal": {"space_group": "P2_1/c", "a_b_c_Å": {"HSE06": [5.127, 5.174, 5.302], "DD-r²SCAN": [5.102, 5.164, 5.274], "r²SCAN": [5.113, 5.182, 5.295]}, "β_in_HSE06_degrees": 99.6, "volume_per_atom_Å3": {"HSE06": 11.56, "DD-r²SCAN": 11.42, "r²SCAN": 11.53}, "bulk_modulus_GPa": {"HSE06": 209, "DD-r²SCAN": 202, "r²SCAN": 195}, "elastic_constants_in_HSE06_GPa": {"C11": 358, "C12": 180, "C13": 107, "C15": 45, "C22": 421, "C23": 174, "C25": -9, "C33": 305, "C35": 2, "C44": 97, "C46": -11, "C55": 101, "C66": 141}, "band_gap_eV": {"HSE06": 5.72, "DD-r²SCAN": 6.59, "r²SCAN": 4.59}, "gap_under_pressure_meV_per_GPa": {"HSE06": 0.4, "DD-r²SCAN": 7.8, "r²SCAN": 5.4}, "dipole_to_add_per_unit_charge_for_the_conduction_band_in_HSE06_eV": [0.9, 1.7, -2.1, 0.0, -2.7, 0.0]}, "states": [{"charge": 0, "net_spin_μB": 0, "structure_in_HSE06": {"point_group_within_0.1_Å": "1", "in_words": "One Mg has 4 O at 2.03 to 2.12 Å, 2 O at 2.28 Å and 1 O at 2.43 Å, and lies 0.24 Å from a site of Hf, which in the perfect crystal has 7 neighbours at a mean 2.15 Å. One Ti has 4 O at 1.91 to 1.93 Å, 1 O at 2.13 Å and 1 O at 2.32 Å, and lies 0.19 Å from a site of Hf, which in the perfect crystal has 7 neighbours at a mean 2.15 Å. One O lies between the sites, with 1 O at 1.45 Å, 1 Mg at 2.05 Å and 1 Hf at 2.19 Å. A site of O, which in the perfect crystal has 3 neighbours at a mean 2.08 Å, is empty, with 1 Hf at 2.05 Å, 1 Mg at 2.24 Å and 1 Ti at 2.31 Å from its middle. The host's other largest moves are O by 0.52 Å and O by 0.31 Å.", "nearest_atoms_Å": ["Mg -0.68 -1.47 0.82", "Ti -0.27 0.94 -1.98", "O 0.43 0.23 1.04", "O 0.38 -0.24 2.41", "O 0.90 -0.49 -2.47", "O 1.30 1.83 -1.37", "O -1.55 -0.04 -0.95", "O -0.85 2.33 -3.19", "O -1.35 -2.71 -0.64", "O 1.10 -2.38 1.16", "Hf 2.24 1.35 0.47", "O -1.78 -2.81 2.03", "O -1.33 -0.11 -3.50", "O -2.21 -0.11 1.83", "O -1.29 2.51 -0.61"]}, "Bader_charges_and_volumes_in_HSE06": "Mg +1.77 e and 4.9 Å³; Ti +2.40 e and 7.4 Å³; O -0.76 e and 12.2 Å³; the perfect host's Hf +2.77 e and 9.8 Å³; the perfect host's O -1.39 e and 12.5 Å³", "elastic_dipole_eV": {"HSE06": [-6.7, -11.4, -5.5, 1.2, 3.0, -2.3], "DD-r²SCAN": [-6.5, -12.6, -4.8, 1.0, 2.7, -2.3], "r²SCAN": [-5.5, -11.2, -4.6, 1.0, 2.8, -2.3]}, "relaxation_volume_Å3": {"HSE06": -5.6, "DD-r²SCAN": -5.2, "r²SCAN": -5.0}, "slopes_of_the_formation_energy": {"meV_per_%_of_biaxial_strain": {"(0 0 1)": {"HSE06": 141, "DD-r²SCAN": 153, "r²SCAN": 131}}, "meV_per_%_of_strain_under_uniaxial_stress": {"[1 0 0]": {"HSE06": 31, "DD-r²SCAN": 24, "r²SCAN": 21}}}}, {"charge": -2, "net_spin_μB": 0, "structure_in_HSE06": {"point_group_within_0.1_Å": "1", "in_words": "One Mg has 6 O at 2.07 to 2.28 Å, and lies on a site of Hf, which in the perfect crystal has 7 neighbours at a mean 2.15 Å. One Ti has 1 O at 1.77 Å, 4 O at 1.93 to 2.12 Å and 2 O at 2.38 to 2.39 Å, and lies on a site of Hf, which in the perfect crystal has 7 neighbours at a mean 2.15 Å.", "nearest_atoms_Å": ["Mg -1.36 1.23 0.24", "Ti 1.36 -1.23 -0.25", "O 0.39 0.07 0.47", "O -0.17 -2.37 -0.52", "O 0.75 -0.65 -2.07", "O -0.25 2.78 -0.56", "O -0.64 1.95 2.09", "O 2.10 -2.68 1.12", "O 2.98 -0.22 -1.17", "O -2.10 -0.18 -1.24", "O -2.56 -0.29 1.42", "O -3.05 2.42 1.20", "O 2.59 -2.88 -1.47", "O 2.67 -0.20 1.45"]}, "Bader_charges_and_volumes_in_HSE06": "Mg +1.77 e and 4.9 Å³; Ti +2.40 e and 7.2 Å³", "elastic_dipole_eV": {"HSE06": [0.6, -10.5, -5.9, 1.0, -0.4, 0.8], "DD-r²SCAN": [1.5, -11.8, -3.5, 0.9, -0.9, 0.7], "r²SCAN": [1.4, -10.7, -4.0, 0.8, -0.7, 0.5]}, "relaxation_volume_Å3": {"HSE06": -2.9, "DD-r²SCAN": -1.3, "r²SCAN": -1.7}, "relaxation_volume_with_the_Fermi_level_at_the_conduction_band_Å3": {"HSE06": -3.0, "DD-r²SCAN": -3.8, "r²SCAN": -3.4}, "slopes_of_the_formation_energy": {"meV_per_%_of_biaxial_strain": {"(0 0 1)": {"HSE06": 43, "DD-r²SCAN": 66, "r²SCAN": 52}}, "meV_per_%_of_strain_under_uniaxial_stress": {"[1 0 0]": {"HSE06": -56, "DD-r²SCAN": -70, "r²SCAN": -63}}}}, {"charge": -3, "net_spin_μB": 1, "structure_in_HSE06": {"point_group_within_0.04_Å": "1", "in_words": "One Mg has 6 O at 2.02 to 2.34 Å, and lies 0.15 Å from a site of Hf, which in the perfect crystal has 7 neighbours at a mean 2.15 Å. One Ti has 7 O at 1.91 to 2.40 Å, and lies on a site of Hf, which in the perfect crystal has 7 neighbours at a mean 2.15 Å. The largest moments, in μB, are 0.87 on Ti.", "nearest_atoms_Å": ["Mg -1.36 1.23 0.26", "Ti 1.36 -1.23 -0.26", "O 0.34 0.18 0.51", "O -0.28 -2.40 -0.54", "O -0.32 2.83 -0.54", "O 0.69 -0.62 -2.13", "O -0.71 1.99 2.13", "O -2.15 -0.15 -1.23", "O 3.02 -0.15 -1.22", "O 2.07 -2.74 1.21", "O -2.62 -0.28 1.43", "O 2.53 -2.84 -1.44", "O -3.11 2.45 1.22", "O 2.65 -0.18 1.47"]}, "Bader_charges_and_volumes_in_HSE06": "Mg +1.77 e and 4.9 Å³; Ti +2.07 e and 8.4 Å³", "elastic_dipole_eV": {"HSE06": [9.6, -4.9, -2.7, -0.2, -0.4, 0.5], "DD-r²SCAN": [11.1, -5.7, 0.9, -0.3, -0.9, 0.4], "r²SCAN": [10.1, -5.6, -0.1, -0.3, -0.8, 0.6]}, "relaxation_volume_Å3": {"HSE06": 1.6, "DD-r²SCAN": 4.0, "r²SCAN": 3.3}, "relaxation_volume_with_the_Fermi_level_at_the_conduction_band_Å3": {"HSE06": 1.4, "DD-r²SCAN": 0.3, "r²SCAN": 0.7}, "slopes_of_the_formation_energy": {"meV_per_%_of_biaxial_strain": {"(0 0 1)": {"HSE06": -72, "DD-r²SCAN": -49, "r²SCAN": -48}}, "meV_per_%_of_strain_under_uniaxial_stress": {"[1 0 0]": {"HSE06": -120, "DD-r²SCAN": -139, "r²SCAN": -127}}}}], "levels": [{"transition": "(0/-2)", "notes": ["These charges' lowest forms are different centres, on unlike sites, along unlike axes or with their parts exchanged. So this level and its shifts hold only if the defect can move from one to the other."], "above_the_valence_band_eV": {"HSE06": 1.38, "DD-r²SCAN": 1.75, "r²SCAN": 0.53}, "growth_of_its_distance_from_the_valence_band_meV_per_GPa": {"HSE06": 8, "DD-r²SCAN": 12, "r²SCAN": 10}, "growth_of_its_distance_from_the_conduction_band_meV_per_GPa": {"HSE06": -8, "DD-r²SCAN": -4, "r²SCAN": -5}}, {"transition": "(-2/-3)", "above_the_valence_band_eV": {"HSE06": 4.35, "DD-r²SCAN": 4.73, "r²SCAN": 3.91}, "growth_of_its_distance_from_the_valence_band_meV_per_GPa": {"HSE06": 28, "DD-r²SCAN": 33, "r²SCAN": 31}, "growth_of_its_distance_from_the_conduction_band_meV_per_GPa": {"HSE06": -27, "DD-r²SCAN": -25, "r²SCAN": -26}}], "agreement_of_the_methods": "Each of the defect's volumes and slopes has 3 methods. Of the 15 that aren't close to zero, they agree on every sign, and their range is a median 31% of the largest size. They agree on the order of the charges' volumes.", "series_in_HSE06": {"hydrostatic_pressure": {"volume_change_%": [-1.5, 0.0, 1.5], "pressure_GPa": [3.05, 0.0, -3.16], "band_gap_eV": [5.732, 5.718, 5.723], "charge_0": {"change_in_formation_energy_meV": [-104, 0, 108], "mean_distance_from_Mg_to_its_4_nearest_O_Å": [2.052, 2.056, 2.063], "mean_distance_from_Ti_to_its_5_nearest_O_Å": [1.955, 1.958, 1.959]}, "charge_-2": {"change_in_formation_energy_meV": [-42, 0, 64], "mean_distance_from_Mg_to_its_6_nearest_O_Å": [2.153, 2.167, 2.184], "mean_distance_from_Ti_to_its_2_nearest_O_Å": [1.847, 1.848, 1.847]}, "charge_-3": {"change_in_formation_energy_meV": [57, 0, -16], "mean_distance_from_Mg_to_its_4_nearest_O_Å": [2.092, 2.1, 2.109], "mean_distance_from_Ti_to_its_3_nearest_O_Å": [2.002, 2.002, 2.002]}, "(0/-2)_between_different_centres_above_the_valence_band_eV": [1.414, 1.383, 1.361], "(-2/-3)_above_the_valence_band_eV": [4.447, 4.348, 4.269]}, "biaxial_strain_on_(0 0 1)": {"strain_%": [-2.0, -1.0, 0.0, 1.0, 2.0], "stress_GPa": [-8.91, -4.41, 0.0, 4.24, 8.28], "volume_change_per_unit_strain": 1.08, "band_gap_eV": [5.882, 5.782, 5.718, 5.67, 5.63], "rise_of_the_valence_top_beyond_its_mean_slope_meV": [-37, -8, 0, -7, -28], "charge_0": {"change_in_formation_energy_meV": [-350, -159, 0, 120, 180], "mean_distance_from_Mg_to_its_4_nearest_O_Å": [2.017, 2.037, 2.056, 2.078, 2.101], "mean_distance_from_Ti_to_its_5_nearest_O_Å": [1.95, 1.955, 1.958, 1.96, 1.953]}, "charge_-2": {"change_in_formation_energy_meV": [-82, -44, 0, 37, 64], "mean_distance_from_Mg_to_its_6_nearest_O_Å": [2.13, 2.148, 2.167, 2.187, 2.206], "mean_distance_from_Ti_to_its_2_nearest_O_Å": [1.83, 1.839, 1.848, 1.856, 1.864]}, "charge_-3": {"change_in_formation_energy_meV": [184, 78, 0, -69, -134], "mean_distance_from_Mg_to_its_4_nearest_O_Å": [2.073, 2.086, 2.1, 2.113, 2.126], "mean_distance_from_Ti_to_its_3_nearest_O_Å": [1.983, 1.993, 2.002, 2.011, 2.019]}, "(0/-2)_between_different_centres_above_the_valence_band_eV": [1.517, 1.441, 1.383, 1.342, 1.325], "(-2/-3)_above_the_valence_band_eV": [4.614, 4.471, 4.348, 4.242, 4.151]}, "uniaxial_stress_along_[1 0 0]": {"strain_%": [-1.0, 0.0, 1.0], "stress_GPa": [-2.48, 0.0, 2.59], "volume_change_per_unit_strain": 0.49, "band_gap_eV": [5.737, 5.718, 5.7], "charge_0": {"change_in_formation_energy_meV": [-28, 0, 32], "mean_distance_from_Mg_to_its_4_nearest_O_Å": [2.055, 2.056, 2.059], "mean_distance_from_Ti_to_its_5_nearest_O_Å": [1.955, 1.958, 1.962]}, "charge_-2": {"change_in_formation_energy_meV": [58, 0, -55], "mean_distance_from_Mg_to_its_6_nearest_O_Å": [2.162, 2.167, 2.173], "mean_distance_from_Ti_to_its_2_nearest_O_Å": [1.845, 1.848, 1.85]}, "charge_-3": {"change_in_formation_energy_meV": [122, 0, -120], "mean_distance_from_Mg_to_its_4_nearest_O_Å": [2.1, 2.1, 2.1], "mean_distance_from_Ti_to_its_3_nearest_O_Å": [2.003, 2.002, 2.002]}, "(0/-2)_between_different_centres_above_the_valence_band_eV": [1.427, 1.383, 1.339], "(-2/-3)_above_the_valence_band_eV": [4.412, 4.348, 4.284]}}, "run_times": ["HSE06 relaxation and search for lower states of the perfect supercell, in the DFT code (144 atoms): 42 s on one H200.", "HSE06 relaxation and search for lower states, in the DFT code, 3 runs (144 atoms): 43 to 59 s each on one H100.", "HSE06 relaxations and searches for lower states under strain of the perfect supercell, in the DFT code, 2 runs (144 atoms): 76 to 92 s each on one H200.", "HSE06 relaxations and searches for lower states under strain of the perfect supercell, in the DFT code (144 atoms): 138 s on one H100.", "HSE06 relaxations and searches for lower states under strain, in the DFT code, 3 runs (144 atoms): 284 to 387 s each on one H100.", "DD-r²SCAN relaxation and search for lower states of the perfect supercell, in the DFT code (144 atoms): 56 s on one H200.", "DD-r²SCAN relaxation and search for lower states, in the DFT code, 3 runs (144 atoms): 58 to 87 s each on one H100.", "r²SCAN relaxation and search for lower states of the perfect supercell, in the DFT code (144 atoms): 178 s on 16 vCPUs (AMD EPYC).", "r²SCAN relaxation and search for lower states, in the DFT code, 3 runs (144 atoms): 274 to 455 s each on 16 vCPUs (AMD EPYC 9755, Intel Xeon Platinum 8124M)."]}